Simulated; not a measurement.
{"material": "P-4m2 Ga₂AsP(100) [zincblende (110)] on I4₁/amd ScVO₄(101)", "family": "junctions of semiconductors and insulators", "design": {"substrate": "ScVO4", "film": "Ga2AsP", "fit": 1}, "method": "One abrupt interface between two stoichiometric slabs in vacuum, at 0 K, with the film strained to the substrate. Indices are on the axes of each space group's standard setting. Each crystal was relaxed beforehand in r²SCAN+rVV10 in VASP. The learned potential PET-MAD ranked its faces and endings, and with D3 chose the arrangement, and but for magnetic metals and some other magnets set the film's thinning and inner displacements and each slab's far face, which DFT holds as they are. r²SCAN+rVV10 in our DFT code (PAW, 480 eV, dipole correction) relaxed up to 6 Å on each side of the interface, and the same atoms of each slab alone, for up to three pairs of endings. The values are those of the pair with the highest work of separation less the cost of its two cuts, which is the potential's less what the bare slabs gain in DFT. Band edges are those of the unstrained bulk crystals in HSE06, plus any spin–orbit shift from r²SCAN in VASP, lined up by the atoms' potentials in each slab's middle, and followed to the interface along any field there.", "check_against_measurements": {"summary": "The valence offsets were compared with published measurements on 103 pairs, whatever face was measured, and the conduction offsets on 40, many of them derived from measured gaps. They were 0.91 and 0.93 eV off (root mean square). Half of the valence offsets were within 0.38 eV, but 19 missed by over 1 eV, and the worst by 3.9 eV. Sorted afterwards, those with a face that is said to be made neutral by a partly filled plane, or with a warning of a field, did no better than predicting no change, and those with a gap of over 6 eV were about 1.2 eV off. The work and the dipole are unchecked. About a fifth of the library was added after this comparison: most of its magnets, ordered alloys and semimetals, every crystal of over 24 atoms, and those with Pr, Nd or a noble gas.", "properties": {"valence offset": {"bar": "missed, with a mean error in a change of 0.92 eV, against a bar of 0.35 and 1.76 for predicting no change", "least_change_taken_as_resolved": "0.95 eV"}, "conduction offset": {"bar": "missed, with a mean error in a change of 0.70 eV, against a bar of 0.35 and 1.42 for predicting no change", "least_change_taken_as_resolved": "0.95 eV"}}}, "warnings": ["Under this face, Ga₂AsP's ordered cell has planes with unlike shares of As and P, where a random alloy's are alike. So its bare levels and the values belong to this ordering and ending, and needn't be the alloy's.", "Ga₂AsP is a small ordered cell, which stands for a crystal whose mixed atoms are usually disordered. Its gap and band edges may differ from a random one's by a few tenths of an eV.", "Nothing tests how far the two crystals would react in time, or whether this interface could be grown. Other faces, endings or oxygen contents can give very different values."], "substrate": {"formula": "ScVO4", "space_group": "I4_1/amd", "lattice_lengths_A": [6.775, 6.775, 6.118], "face": "(101)", "cells_in_the_ending": 1, "outer_planes_before_relaxing": "Sc, O₃ at 0.4 Å, VO at 1.1 Å, VO at 2.3 Å", "on_the_relaxed_bare_face": "each element's outermost atom lies at a depth of 0.0 Å for O, 0.2 Å for Sc and 0.8 Å for V", "hse06_gap_eV": 4.14, "r2scan_rvv10_gap_without_spin_orbit_coupling_eV": 2.99, "spin_orbit_coupling_included": false, "bare_ionisation_energy_eV": 7.4, "bare_electron_affinity_eV": 3.26}, "film": {"formula": "Ga2AsP", "space_group": "P-4m2", "lattice_lengths_A": [3.912, 3.912, 5.561], "face": "(100)", "cells_in_the_ending": 1, "outer_planes_before_relaxing": "GaP, GaAs at 2.0 Å", "on_the_relaxed_bare_face": "each element's outermost atom lies at a depth of 0.0 Å for P, 0.6 Å for Ga and 2.2 Å for As", "note": "The lattice lengths are the unstrained crystal's, and the bare levels the strained film's.", "hse06_gap_eV": 1.76, "r2scan_rvv10_gap_without_spin_orbit_coupling_eV": 1.45, "spin_orbit_coupling_included": true, "bare_ionisation_energy_eV": 5.33, "bare_electron_affinity_eV": 3.57}, "fit": "3 cells of Ga₂AsP(100) on 2 of ScVO₄(101), with [011] along [010], in 61.8 Å² and 168 atoms; the film is strained by −0.4% and −4.9% in the plane and +1.5% along its normal", "values": {"valence_offset_eV": 2.94, "conduction_offset_eV": 0.57, "work_of_separation_J_per_m2": 0.65, "shortest_distance_across_A": 2.0, "interface_dipole_eV": 0.87, "alignment": "staggered (type II), with the lower conduction edge in ScVO₄ and the higher valence edge in Ga₂AsP"}, "standard_errors": {}, "definitions": {"valence_offset_eV": "The film's valence edge less the substrate's.", "conduction_offset_eV": "The film's conduction edge less the substrate's.", "work_of_separation_J_per_m2": "The energy to part the interface into two relaxed slabs, with the film still strained.", "shortest_distance_across_A": "The shortest distance between an atom of the substrate and one of the film.", "interface_dipole_eV": "How far joining raises the film's levels against the substrate's, from where a common vacuum level puts them."}, "search": ["the learned potential PET-MAD, with D3's dispersion, relaxed 32 placings of 2 pairs of endings, and has a work of separation of 0.69 J/m² for this one", "ScVO₄ ends, before relaxing and in one cell of its face, in Sc, O₃ at 0.4 Å, VO at 1.1 Å, VO at 2.3 Å", "Ga₂AsP ends, before relaxing and in one cell of its face, in GaP, GaAs at 2.0 Å", "Ga₂AsP's indices are on its ordered cell's axes, and its (100) is the (110) face of its parent zincblende"], "other_endings": ["in the same DFT with Ga₂AsP ending in GaAs, GaP at 2.0 Å, which ranks 0.16 J/m² behind: valence offset +2.96 eV, conduction offset +0.59 eV, dipole +0.88 eV and work of separation 0.49 J/m², with a bare ionisation energy of 5.32 eV for Ga₂AsP and Ga–O nearest across (its joined cell's furthest atom, of O, moved 0.68 Å)"], "bonding": "shortest distance across 2.00 Å (Ga–O, the film's atom first); contacts within 1.17 times their covalent radii and 0.7 Å of both atoms' shortest: Ga–O 3.2 per nm² at 2.00–2.15 Å, P–Sc 3.2 per nm² at 2.65–2.78 Å", "structure": {"cell_A": [[-4.038, 5.44, 0.0], [-7.33, -5.44, 0.0], [0.0, 0.0, 56.0]], "symbols": "Sc O O O O V V O O O O Sc Sc O O O O V V O O O O Sc Sc O O O O V V O O O O Sc Sc O O O O V V O O O O Sc Sc O O O O V V O O O O Sc Sc O O O O V V O O O O Sc Sc O O O O V V O O O O Sc Sc O O O O V V O O O O Sc Ga As Ga P Ga As Ga P Ga As Ga P Ga As Ga P Ga As Ga P Ga As Ga P Ga As Ga P Ga As Ga P Ga As Ga P Ga As Ga P Ga As Ga P Ga As Ga P Ga As Ga P Ga As Ga P Ga As Ga P Ga As Ga P Ga As Ga P Ga As Ga P", "substrate_atoms": 96, "positions_from_the_learned_potential_A": [[-4.38, 0.97, 7.74], [-7.45, -3.02, 7.5], [-9.1, -0.81, 7.5], [-6.09, -0.3, 8.01], [-2.81, 2.13, 8.2], [-8.76, -2.28, 8.27], [-5.99, -0.23, 9.66], [-4.59, 0.82, 9.75], [-8.62, -2.18, 10.0], [-1.7, 0.38, 10.41], [-4.17, 3.7, 10.41], [-3.08, 1.94, 10.72], [-7.65, -1.46, 11.83], [-3.41, 0.04, 12.2], [-4.98, 2.16, 12.2], [-2.13, 2.64, 12.43], [-6.15, -0.35, 12.91], [-4.78, 0.67, 12.98], [-9.27, -2.66, 14.12], [-7.9, -1.65, 14.18], [-4.59, 0.81, 14.67], [-3.31, 3.39, 14.93], [-1.75, 1.29, 14.93], [-6.43, -0.55, 15.25], [-3.59, 1.56, 16.39], [-6.71, -2.39, 16.71], [-8.27, -0.29, 16.71], [-5.43, 0.19, 16.97], [-2.11, 2.65, 17.46], [-8.08, -1.78, 17.52], [-5.23, 0.33, 18.66], [-3.87, 1.35, 18.72], [-7.91, -1.68, 19.24], [-0.94, 0.92, 19.46], [-3.4, 4.28, 19.43], [-2.39, 2.44, 19.78], [-6.87, -0.9, 20.89], [-2.74, 0.55, 21.21], [-4.17, 2.77, 21.25], [-8.75, -2.34, 21.66], [-5.55, 0.37, 21.97], [-4.06, 1.25, 22.02], [-8.52, -2.15, 23.32], [-7.21, -1.04, 23.33], [-3.97, 1.34, 23.69], [-9.95, -1.61, 24.22], [-8.11, -3.57, 24.1], [-5.68, 0.16, 24.08], [-6.03, -4.47, 7.74], [-5.8, 2.42, 7.5], [-3.41, -0.81, 7.5], [-0.41, -0.3, 8.01], [-8.5, 2.13, 8.2], [-3.08, -2.28, 8.27], [-0.31, -0.23, 9.66], [-6.23, -4.62, 9.75], [-2.94, -2.18, 10.0], [-7.39, 0.38, 10.41], [-5.81, -1.74, 10.41], [-4.72, -3.5, 10.72], [-1.97, -1.46, 11.83], [-9.1, 0.04, 12.2], [-6.63, -3.28, 12.2], [-3.78, -2.8, 12.43], [-0.47, -0.35, 12.91], [-6.43, -4.77, 12.98], [-3.59, -2.66, 14.12], [-2.22, -1.65, 14.18], [-6.24, -4.63, 14.67], [-4.96, -2.05, 14.93], [-7.43, 1.29, 14.93], [-0.75, -0.55, 15.25], [-5.23, -3.88, 16.39], [-5.06, 3.05, 16.71], [-2.58, -0.29, 16.71], [-7.07, -5.25, 16.97], [-3.76, -2.79, 17.46], [-2.39, -1.78, 17.52], [-6.88, -5.11, 18.66], [-5.51, -4.09, 18.72], [-2.25, -1.67, 19.23], [-6.61, 0.94, 19.42], [-5.05, -1.14, 19.49], [-8.07, 2.44, 19.76], [-1.21, -0.88, 20.87], [-8.36, 0.55, 21.16], [-5.82, -2.7, 21.28], [-7.0, 2.9, 21.61], [-11.08, 0.19, 21.88], [-9.68, 1.21, 21.99], [-2.88, -2.11, 23.24], [-1.59, -0.99, 23.2], [-9.53, 1.16, 23.65], [-4.32, -1.39, 23.62], [-6.53, 2.15, 24.58], [-11.31, 0.02, 23.94], [-4.41, 0.79, 47.73], [-6.32, 1.99, 48.5], [-6.42, 3.16, 46.33], [-4.31, -0.91, 46.15], [-4.41, 0.38, 44.18], [-6.33, 1.84, 44.25], [-6.44, 3.17, 42.24], [-4.32, -0.92, 42.24], [-4.41, 0.35, 40.25], [-6.33, 1.8, 40.25], [-6.44, 3.17, 38.26], [-4.32, -0.92, 38.26], [-4.41, 0.35, 36.28], [-6.33, 1.8, 36.28], [-6.44, 3.17, 34.29], [-4.32, -0.92, 34.29], [-4.41, 0.35, 32.31], [-6.33, 1.8, 32.3], [-6.44, 3.17, 30.3], [-4.31, -0.9, 30.33], [-4.36, 0.39, 28.33], [-6.31, 1.82, 28.31], [-6.49, 3.15, 26.28], [-4.33, -0.84, 26.34], [-8.2, 0.79, 47.73], [-6.07, -3.45, 48.5], [-6.17, -2.28, 46.33], [-8.1, -0.91, 46.15], [-8.2, 0.38, 44.18], [-6.08, -3.6, 44.25], [-6.19, -2.27, 42.24], [-8.11, -0.92, 42.24], [-8.2, 0.35, 40.25], [-6.08, -3.64, 40.25], [-6.19, -2.27, 38.26], [-8.11, -0.92, 38.26], [-8.2, 0.35, 36.28], [-6.08, -3.64, 36.28], [-6.19, -2.27, 34.29], [-8.11, -0.92, 34.29], [-8.2, 0.35, 32.31], [-6.08, -3.64, 32.3], [-6.17, -2.27, 30.34], [-8.11, -0.96, 30.38], [-8.13, 0.32, 28.42], [-6.08, -3.76, 28.43], [-6.19, -2.01, 26.86], [-7.95, -0.68, 26.35], [-0.62, 0.79, 47.73], [-2.53, 1.99, 48.5], [-2.63, 3.16, 46.33], [-4.56, 4.53, 46.15], [-0.62, 0.38, 44.18], [-2.54, 1.84, 44.25], [-2.65, 3.17, 42.24], [-4.57, 4.52, 42.24], [-0.62, 0.35, 40.25], [-2.54, 1.8, 40.25], [-2.65, 3.17, 38.26], [-4.57, 4.52, 38.26], [-0.62, 0.35, 36.28], [-2.54, 1.8, 36.28], [-2.65, 3.17, 34.29], [-4.57, 4.52, 34.29], [-0.62, 0.35, 32.31], [-2.54, 1.8, 32.3], [-2.65, 3.13, 30.24], [-4.57, 4.51, 30.35], [-0.7, 0.33, 28.36], [-2.52, 1.87, 28.16], [-9.91, -1.88, 26.23], [-4.64, 4.58, 26.37]], "relaxed_positions_A": [[-4.38, 0.97, 7.74], [-7.45, -3.02, 7.5], [-9.1, -0.81, 7.5], [-6.09, -0.3, 8.01], [-2.81, 2.13, 8.2], [-8.76, -2.28, 8.27], [-5.99, -0.23, 9.66], [-4.59, 0.82, 9.75], [-8.62, -2.18, 10.0], [-1.7, 0.38, 10.41], [-4.17, 3.7, 10.41], [-3.08, 1.94, 10.72], [-7.65, -1.46, 11.83], [-3.41, 0.04, 12.2], [-4.98, 2.16, 12.2], [-2.13, 2.64, 12.43], [-6.15, -0.35, 12.91], [-4.78, 0.67, 12.98], [-9.27, -2.66, 14.12], [-7.9, -1.65, 14.18], [-4.59, 0.81, 14.67], [-3.31, 3.39, 14.93], [-1.75, 1.29, 14.93], [-6.43, -0.55, 15.25], [-3.59, 1.56, 16.39], [-6.71, -2.39, 16.71], [-8.27, -0.29, 16.71], [-5.43, 0.19, 16.97], [-2.11, 2.65, 17.46], [-8.08, -1.78, 17.52], [-5.23, 0.33, 18.66], [-3.87, 1.35, 18.72], [-7.89, -1.66, 19.22], [-0.94, 0.93, 19.45], [-3.39, 4.27, 19.42], [-2.39, 2.43, 19.81], [-6.88, -0.91, 20.92], [-2.73, 0.56, 21.2], [-4.15, 2.77, 21.26], [-8.72, -2.33, 21.61], [-5.55, 0.38, 21.95], [-4.06, 1.25, 22.03], [-8.52, -2.14, 23.29], [-7.2, -1.03, 23.27], [-3.96, 1.34, 23.7], [-9.94, -1.59, 24.14], [-8.11, -3.56, 24.08], [-5.69, 0.16, 24.09], [-6.03, -4.47, 7.74], [-5.8, 2.42, 7.5], [-3.41, -0.81, 7.5], [-0.41, -0.3, 8.01], [-8.5, 2.13, 8.2], [-3.08, -2.28, 8.27], [-0.31, -0.23, 9.66], [-6.23, -4.62, 9.75], [-2.94, -2.18, 10.0], [-7.39, 0.38, 10.41], [-5.81, -1.74, 10.41], [-4.72, -3.5, 10.72], [-1.97, -1.46, 11.83], [-9.1, 0.04, 12.2], [-6.63, -3.28, 12.2], [-3.78, -2.8, 12.43], [-0.47, -0.35, 12.91], [-6.43, -4.77, 12.98], [-3.59, -2.66, 14.12], [-2.22, -1.65, 14.18], [-6.24, -4.63, 14.67], [-4.96, -2.05, 14.93], [-7.43, 1.29, 14.93], [-0.75, -0.55, 15.25], [-5.23, -3.88, 16.39], [-5.06, 3.05, 16.71], [-2.58, -0.29, 16.71], [-7.07, -5.25, 16.97], [-3.76, -2.79, 17.46], [-2.39, -1.78, 17.52], [-6.88, -5.11, 18.66], [-5.51, -4.09, 18.72], [-2.23, -1.65, 19.22], [-6.61, 0.95, 19.41], [-5.04, -1.14, 19.49], [-8.07, 2.44, 19.78], [-1.22, -0.9, 20.89], [-8.35, 0.56, 21.16], [-5.8, -2.69, 21.26], [-6.97, 2.93, 21.57], [-11.08, 0.21, 21.85], [-9.68, 1.21, 21.99], [-2.88, -2.1, 23.22], [-1.58, -0.98, 23.18], [-9.53, 1.19, 23.65], [-4.31, -1.38, 23.59], [-6.53, 2.14, 24.53], [-11.31, 0.03, 23.94], [-4.4, 0.78, 47.72], [-6.3, 1.98, 48.49], [-6.41, 3.16, 46.32], [-4.29, -0.92, 46.15], [-4.39, 0.37, 44.18], [-6.31, 1.83, 44.25], [-6.42, 3.16, 42.23], [-4.3, -0.93, 42.23], [-4.39, 0.34, 40.24], [-6.31, 1.79, 40.24], [-6.42, 3.16, 38.26], [-4.3, -0.93, 38.26], [-4.39, 0.34, 36.27], [-6.31, 1.79, 36.27], [-6.42, 3.16, 34.28], [-4.3, -0.93, 34.28], [-4.39, 0.34, 32.3], [-6.31, 1.79, 32.3], [-6.43, 3.17, 30.31], [-4.3, -0.91, 30.31], [-4.37, 0.37, 28.31], [-6.3, 1.82, 28.3], [-6.49, 3.14, 26.26], [-4.33, -0.84, 26.3], [-8.19, 0.78, 47.72], [-6.05, -3.46, 48.49], [-6.16, -2.28, 46.32], [-8.08, -0.92, 46.15], [-8.18, 0.37, 44.18], [-6.06, -3.61, 44.25], [-6.17, -2.28, 42.23], [-8.09, -0.93, 42.23], [-8.18, 0.34, 40.24], [-6.06, -3.65, 40.24], [-6.17, -2.28, 38.26], [-8.09, -0.93, 38.26], [-8.18, 0.34, 36.27], [-6.06, -3.65, 36.27], [-6.17, -2.28, 34.28], [-8.09, -0.93, 34.28], [-8.18, 0.34, 32.3], [-6.06, -3.65, 32.3], [-6.16, -2.29, 30.33], [-8.09, -0.96, 30.35], [-8.11, 0.31, 28.4], [-6.06, -3.78, 28.4], [-6.18, -2.04, 26.82], [-7.92, -0.68, 26.3], [-0.61, 0.78, 47.72], [-2.51, 1.98, 48.49], [-2.62, 3.16, 46.32], [-4.54, 4.52, 46.15], [-0.6, 0.37, 44.18], [-2.52, 1.83, 44.25], [-2.63, 3.16, 42.23], [-4.55, 4.51, 42.23], [-0.6, 0.34, 40.24], [-2.52, 1.79, 40.24], [-2.63, 3.16, 38.26], [-4.55, 4.51, 38.26], [-0.6, 0.34, 36.27], [-2.52, 1.79, 36.27], [-2.63, 3.16, 34.28], [-4.55, 4.51, 34.28], [-0.6, 0.34, 32.3], [-2.52, 1.79, 32.3], [-2.64, 3.13, 30.25], [-4.55, 4.5, 30.33], [-0.68, 0.31, 28.35], [-2.51, 1.86, 28.15], [-9.89, -1.89, 26.27], [-4.63, 4.57, 26.35]], "largest_force_eV_per_A": 0.015}, "run_times": ["structure search with the learned potential PET-MAD and D3 (168 atoms): 391 s on 16 vCPUs (AMD EPYC).", "r²SCAN+rVV10 potentials and edges of a bulk crystal in our DFT code, 2 runs (4 to 12 atoms): 7 s each on 16 vCPUs (AMD EPYC, Intel Xeon).", "HSE06 band edges of a bulk crystal in our DFT code, 2 runs (4 to 12 atoms): 6 to 10 s each on 16 vCPUs (AMD EPYC).", "r²SCAN+rVV10 relaxation of a slab in our DFT code, 5 runs (72 to 168 atoms): 64 to 716 s each on 16 vCPUs (AMD EPYC, Intel Xeon).", "r²SCAN+rVV10 single point of a slab in our DFT code, 5 runs (72 to 168 atoms): 33 to 158 s each on 16 vCPUs (AMD EPYC)."]}